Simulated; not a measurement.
{"material": "P3₁21 BaZnO₂(10-10) on R-3m RbHoS₂(0001)", "family": "junctions of semiconductors and insulators", "design": {"substrate": "RbHoS2", "film": "BaZnO2", "fit": 1}, "method": "One abrupt interface between two stoichiometric slabs in vacuum, at 0 K, with the film strained to the substrate. Indices are on the axes of each space group's standard setting. Each crystal was relaxed beforehand in r²SCAN+rVV10 in VASP. The learned potential PET-MAD ranked its faces and endings, and with D3 chose the arrangement, and but for magnetic metals and some other magnets set the film's thinning and inner displacements and each slab's far face, which DFT holds as they are. r²SCAN+rVV10 in our DFT code (PAW, 480 eV, dipole correction) relaxed up to 6 Å on each side of the interface, and the same atoms of each slab alone, for up to three pairs of endings. The values are those of the pair with the highest work of separation less the cost of its two cuts, which is the potential's less what the bare slabs gain in DFT. Band edges are those of the unstrained bulk crystals in HSE06, plus any spin–orbit shift from r²SCAN in VASP, lined up by the atoms' potentials in each slab's middle, and followed to the interface along any field there.", "check_against_measurements": {"summary": "The valence offsets were compared with published measurements on 103 pairs, whatever face was measured, and the conduction offsets on 40, many of them derived from measured gaps. They were 0.91 and 0.93 eV off (root mean square). Half of the valence offsets were within 0.38 eV, but 19 missed by over 1 eV, and the worst by 3.9 eV. Sorted afterwards, those with a face that is said to be made neutral by a partly filled plane, or with a warning of a field, did no better than predicting no change, and those with a gap of over 6 eV were about 1.2 eV off. The work and the dipole are unchecked. About a fifth of the library was added after this comparison: most of its magnets, ordered alloys and semimetals, every crystal of over 24 atoms, and those with Pr, Nd or a noble gas.", "properties": {"valence offset": {"bar": "missed, with a mean error in a change of 0.92 eV, against a bar of 0.35 and 1.76 for predicting no change", "least_change_taken_as_resolved": "0.95 eV"}, "conduction offset": {"bar": "missed, with a mean error in a change of 0.70 eV, against a bar of 0.35 and 1.42 for predicting no change", "least_change_taken_as_resolved": "0.95 eV"}}}, "known_limit": "Where our DFT code holds a lanthanide's 4f shell in the core, it uses pslibrary's PAW files with an added f projector. That projector was set by agreement with VASP, so a repeat in VASP isn't wholly independent.", "warnings": ["The 4f electrons of Ho are held in the core, as for a trivalent atom, by pslibrary's PAW files with an added f projector that was set by agreement with VASP.", "Nothing tests how far the two crystals would react in time, or whether this interface could be grown. Other faces, endings or oxygen contents can give very different values."], "caution": "Some of these results are doubtful; see the notes after them.", "substrate": {"formula": "RbHoS2", "space_group": "R-3m", "lattice_lengths_A": [4.022, 4.022, 22.815], "face": "(0001)", "cells_in_the_ending": 2, "outer_planes_before_relaxing": "Rb, S₂ at 2.3 Å", "on_the_relaxed_bare_face": "each element's outermost atom lies at a depth of 0.0 Å for Rb, 2.0 Å for S and 3.5 Å for Ho", "hse06_gap_eV": 3.16, "r2scan_rvv10_gap_without_spin_orbit_coupling_eV": 2.62, "spin_orbit_coupling_included": true, "bare_ionisation_energy_eV": 2.09, "bare_electron_affinity_eV": -1.06}, "film": {"formula": "BaZnO2", "space_group": "P3_121", "lattice_lengths_A": [5.863, 5.863, 6.701], "face": "(10-10)", "cells_in_the_ending": 1, "outer_planes_before_relaxing": "ZnO, ZnO at 0.8 Å, BaO at 1.3 Å, O at 2.3 Å", "on_the_relaxed_bare_face": "each element's outermost atom lies at a depth of 0.0 Å for Zn, 0.0 Å for O and 0.7 Å for Ba", "note": "The lattice lengths are the unstrained crystal's, and the bare levels the strained film's.", "hse06_gap_eV": 3.98, "r2scan_rvv10_gap_without_spin_orbit_coupling_eV": 2.82, "spin_orbit_coupling_included": true, "bare_ionisation_energy_eV": 5.97, "bare_electron_affinity_eV": 1.99}, "fit": "2 cells of BaZnO₂(10-10) on 6 of RbHoS₂(0001), with [0001] along [1-100], in 84.1 Å² and 168 atoms; the film is strained by +4.0% and +2.9% in the plane and −3.3% along its normal", "values": {"valence_offset_eV": -0.72, "conduction_offset_eV": 0.11, "work_of_separation_J_per_m2": 0.74, "shortest_distance_across_A": 2.43, "interface_dipole_eV": 3.15, "alignment": "between types I and II, as the two conduction edges are nearly level"}, "standard_errors": {}, "definitions": {"valence_offset_eV": "The film's valence edge less the substrate's.", "conduction_offset_eV": "The film's conduction edge less the substrate's.", "work_of_separation_J_per_m2": "The energy to part the interface into two relaxed slabs, with the film still strained.", "shortest_distance_across_A": "The shortest distance between an atom of the substrate and one of the film.", "interface_dipole_eV": "How far joining raises the film's levels against the substrate's, from where a common vacuum level puts them."}, "search": ["the learned potential PET-MAD, with D3's dispersion, relaxed 48 placings of 3 pairs of endings, and has a work of separation of 0.77 J/m² for this one", "RbHoS₂(0001) is made neutral by a partly filled outer plane, and ends, before relaxing and in 2 cells of its face, in Rb, S₂ at 2.3 Å", "BaZnO₂ ends, before relaxing and in one cell of its face, in ZnO, ZnO at 0.8 Å, BaO at 1.3 Å, O at 2.3 Å", "BaZnO₂ is chiral, and the search may have laid it in either hand", "the potential has no spin, and was given Y in place of Ho"], "other_endings": ["in the same DFT with BaZnO₂ ending in BaO, O at 1.1 Å, BaZn at 1.8 Å, O at 2.4 Å, which ranks 0.17 J/m² behind: valence offset −0.80 eV, conduction offset +0.03 eV, dipole +1.28 eV and work of separation 0.57 J/m², with a bare ionisation energy of 4.17 eV for BaZnO₂ and O–Rb nearest across (its joined cell's furthest atom, of O, moved 0.83 Å)", "in the same DFT with BaZnO₂ ending in O, BaZn at 0.6 Å, O at 1.3 Å, BaO at 2.3 Å, which ranks 0.24 J/m² behind: valence offset −1.29 eV, conduction offset −0.46 eV, dipole +2.12 eV and work of separation 0.49 J/m², with a bare ionisation energy of 5.50 eV for BaZnO₂ and O–Rb nearest across (its joined cell's furthest atom, of Ba, moved 1.73 Å; less sure, for a rearranged joined cell and the start of a reaction or of mixing)"], "bonding": "shortest distance across 2.43 Å (Zn–S, the film's atom first); contacts within 1.17 times their covalent radii and 0.7 Å of both atoms' shortest: Zn–S 2.4 per nm² at 2.43–2.49 Å, Zn–Rb 4.8 per nm² at 2.69–3.43 Å, O–Rb 10.7 per nm² at 2.70–3.19 Å", "structure": {"cell_A": [[-6.034, -3.484, 0.0], [6.034, -10.451, 0.0], [0.0, 0.0, 56.0]], "symbols": "Rb S S Ho Ho S S Rb Rb S S Ho Ho S S Rb Rb S S Ho Ho S S Rb Rb S S Ho Ho S S Rb Rb S S Ho Ho S S Rb Rb S S Ho Ho S S Rb Rb S S Ho Ho S S Rb Rb S S Ho Ho S S Rb Rb S S Ho Ho S S Rb Ba O O Ba Zn O O Ba Zn O O Zn Ba O O Ba Zn O O Ba Zn O O Zn Ba O O Ba Zn O O Ba Zn O O Zn Ba O O Ba Zn O O Ba Zn O O Zn Ba O O Ba Zn O O Ba Zn O O Zn Ba O O Ba Zn O O Ba Zn O O Zn Ba O O Ba Zn O O Ba Zn O O Zn Ba O O Ba Zn O O Ba Zn O O Zn", "substrate_atoms": 72, "positions_from_the_learned_potential_A": [[-0.02, -6.98, 7.06], [-2.01, -8.13, 9.14], [-0.01, -4.65, 9.12], [2.02, -5.8, 10.59], [-2.03, -5.82, 10.63], [0.01, -6.96, 12.1], [2.0, -3.49, 12.1], [-0.0, -4.64, 14.41], [-2.01, -8.13, 14.41], [-2.01, -5.81, 16.75], [2.01, -5.81, 16.75], [2.01, -3.48, 18.22], [-0.0, -6.97, 18.22], [-0.0, -4.64, 19.68], [-2.01, -8.13, 19.68], [2.01, -5.81, 22.02], [-2.01, -5.81, 22.02], [0.06, -6.95, 24.24], [1.96, -3.41, 24.23], [-2.04, -8.14, 25.6], [0.04, -4.64, 25.76], [2.1, -5.74, 27.16], [-2.03, -5.88, 27.03], [-0.02, -6.92, 28.92], [-2.04, -3.5, 7.06], [-4.02, -4.64, 9.14], [4.01, -11.61, 9.12], [0.01, -2.32, 10.59], [1.99, -12.78, 10.63], [-2.0, -3.47, 12.1], [6.02, -10.46, 12.1], [-2.01, -1.16, 14.41], [-4.02, -4.64, 14.41], [-4.02, -2.32, 16.75], [-0.0, -2.32, 16.75], [0.0, -0.0, 18.22], [-2.01, -3.48, 18.22], [-2.01, -1.16, 19.68], [-4.02, -4.64, 19.68], [-0.0, -2.32, 22.02], [-4.02, -2.32, 22.02], [-2.03, -3.37, 24.45], [5.94, -10.49, 24.5], [-4.05, -4.64, 25.87], [-2.02, -1.19, 26.13], [0.15, -2.47, 27.53], [1.94, -12.81, 27.5], [-2.28, -4.17, 29.53], [1.99, -10.46, 7.06], [0.0, -11.61, 9.14], [2.0, -8.13, 9.12], [4.03, -9.28, 10.59], [-0.02, -9.3, 10.63], [2.02, -10.44, 12.1], [4.01, -6.97, 12.1], [2.01, -8.13, 14.41], [-0.0, -11.61, 14.41], [-0.0, -9.29, 16.75], [4.02, -9.29, 16.75], [4.02, -6.97, 18.22], [2.01, -10.45, 18.22], [2.01, -8.13, 19.68], [-0.0, -11.61, 19.68], [4.02, -9.29, 22.02], [-0.0, -9.29, 22.02], [2.1, -10.52, 24.48], [4.05, -7.06, 24.27], [0.01, -11.63, 25.9], [2.04, -8.11, 25.81], [4.0, -9.15, 27.6], [-0.09, -9.25, 27.07], [1.21, -10.27, 29.59], [-2.92, -4.94, 48.94], [-0.62, -7.94, 48.41], [2.0, -3.53, 48.02], [0.89, -6.03, 47.38], [-2.23, -7.59, 47.47], [-1.64, -5.55, 46.86], [-2.57, -8.74, 45.93], [-4.5, -5.99, 45.66], [-1.4, -4.37, 45.38], [1.57, -7.67, 45.26], [0.51, -4.83, 44.67], [2.17, -5.85, 44.54], [-0.96, -7.4, 44.24], [-2.52, -5.24, 43.95], [3.41, -6.24, 43.11], [-0.52, -3.49, 42.51], [-3.74, -4.91, 42.51], [-0.13, -8.29, 41.9], [-4.08, -6.12, 41.05], [-3.0, -8.56, 40.79], [0.15, -7.01, 40.48], [0.07, -5.07, 40.38], [2.05, -7.4, 39.71], [0.65, -3.23, 39.62], [-2.47, -4.78, 39.32], [-1.03, -7.86, 39.06], [1.9, -3.62, 38.2], [0.99, -6.11, 37.6], [-2.23, -7.52, 37.6], [-1.64, -5.67, 36.99], [-2.57, -8.74, 36.14], [-4.5, -5.95, 35.88], [-1.36, -4.4, 35.57], [1.58, -7.69, 35.48], [0.55, -4.83, 34.9], [2.17, -5.85, 34.68], [-1.02, -7.39, 34.48], [-2.52, -5.14, 34.08], [3.44, -6.18, 33.26], [-0.52, -3.49, 32.79], [-3.72, -4.9, 32.57], [-0.3, -8.08, 32.07], [-3.74, -6.01, 30.99], [-2.76, -8.51, 30.75], [0.68, -6.63, 31.5], [0.54, -4.89, 30.86], [2.2, -7.39, 30.51], [0.76, -3.03, 29.92], [0.09, -10.17, 48.94], [-3.64, -2.71, 48.41], [5.02, -8.76, 48.02], [3.9, -11.26, 47.38], [0.78, -12.82, 47.47], [1.38, -10.78, 46.86], [-5.59, -3.52, 45.93], [-1.48, -11.22, 45.66], [1.62, -9.6, 45.38], [-1.44, -2.44, 45.26], [3.53, -10.06, 44.67], [-0.84, -0.62, 44.54], [2.06, -12.62, 44.24], [0.5, -10.47, 43.95], [0.4, -1.01, 43.11], [2.49, -8.72, 42.51], [-0.73, -10.13, 42.51], [-3.14, -3.06, 41.9], [-1.06, -11.35, 41.05], [0.02, -13.78, 40.79], [-2.87, -1.79, 40.48], [3.09, -10.3, 40.38], [-0.97, -2.18, 39.71], [3.67, -8.46, 39.62], [0.54, -10.01, 39.32], [-4.05, -2.63, 39.06], [4.92, -8.85, 38.2], [4.0, -11.33, 37.6], [0.78, -12.75, 37.6], [1.38, -10.9, 36.99], [-5.59, -3.51, 36.14], [-1.49, -11.17, 35.88], [1.66, -9.63, 35.57], [-1.44, -2.46, 35.48], [3.58, -10.05, 34.91], [-0.83, -0.63, 34.69], [2.01, -12.65, 34.42], [0.49, -10.39, 34.1], [0.48, -1.01, 33.32], [2.57, -8.73, 32.8], [-0.69, -10.08, 32.61], [-3.4, -2.9, 31.96], [-0.84, -11.2, 31.06], [0.2, -13.71, 30.74], [-2.49, -1.5, 31.16], [3.57, -10.13, 30.95], [-0.76, -2.11, 30.63], [3.75, -8.36, 29.9]], "relaxed_positions_A": [[-0.02, -6.98, 7.06], [-2.01, -8.13, 9.14], [-0.01, -4.65, 9.12], [2.02, -5.8, 10.59], [-2.03, -5.82, 10.63], [0.01, -6.96, 12.1], [2.0, -3.49, 12.1], [0.0, -4.64, 14.41], [-2.01, -8.13, 14.41], [-2.01, -5.81, 16.75], [2.01, -5.81, 16.75], [2.01, -3.48, 18.22], [0.0, -6.97, 18.22], [0.0, -4.64, 19.68], [-2.01, -8.13, 19.68], [2.01, -5.81, 22.02], [-2.01, -5.81, 22.02], [0.06, -6.96, 24.25], [1.96, -3.42, 24.25], [-2.04, -8.15, 25.61], [0.03, -4.65, 25.75], [2.09, -5.75, 27.13], [-2.02, -5.88, 27.02], [-0.02, -6.93, 28.93], [-2.04, -3.5, 7.06], [-4.02, -4.64, 9.14], [4.01, -11.61, 9.12], [0.01, -2.32, 10.59], [1.99, -12.78, 10.63], [-2.0, -3.47, 12.1], [6.02, -10.46, 12.1], [-2.01, -1.16, 14.41], [-4.02, -4.64, 14.41], [-4.02, -2.32, 16.75], [0.0, -2.32, 16.75], [0.0, 0.0, 18.22], [-2.01, -3.48, 18.22], [-2.01, -1.16, 19.68], [-4.02, -4.64, 19.68], [0.0, -2.32, 22.02], [-4.02, -2.32, 22.02], [-2.04, -3.37, 24.47], [5.94, -10.5, 24.52], [-4.05, -4.64, 25.87], [-2.03, -1.19, 26.12], [0.15, -2.49, 27.52], [1.94, -12.81, 27.48], [-2.27, -4.19, 29.53], [1.99, -10.46, 7.06], [0.0, -11.61, 9.14], [2.0, -8.13, 9.12], [4.03, -9.28, 10.59], [-0.02, -9.3, 10.63], [2.02, -10.44, 12.1], [4.01, -6.97, 12.1], [2.01, -8.13, 14.41], [0.0, -11.61, 14.41], [0.0, -9.29, 16.75], [4.02, -9.29, 16.75], [4.02, -6.97, 18.22], [2.01, -10.45, 18.22], [2.01, -8.13, 19.68], [0.0, -11.61, 19.68], [4.02, -9.29, 22.02], [0.0, -9.29, 22.02], [2.1, -10.53, 24.5], [4.06, -7.07, 24.28], [0.01, -11.64, 25.89], [2.03, -8.11, 25.79], [3.99, -9.15, 27.59], [-0.08, -9.25, 27.05], [1.2, -10.26, 29.58], [-2.92, -4.94, 48.93], [-0.62, -7.93, 48.4], [2.0, -3.53, 48.02], [0.89, -6.03, 47.37], [-2.23, -7.59, 47.47], [-1.64, -5.55, 46.86], [-2.57, -8.74, 45.93], [-4.5, -5.99, 45.65], [-1.39, -4.37, 45.37], [1.58, -7.67, 45.26], [0.52, -4.83, 44.67], [2.17, -5.85, 44.53], [-0.95, -7.39, 44.24], [-2.52, -5.24, 43.94], [3.41, -6.23, 43.11], [-0.52, -3.49, 42.5], [-3.74, -4.91, 42.5], [-0.13, -8.28, 41.9], [-4.08, -6.12, 41.04], [-2.99, -8.56, 40.78], [0.15, -7.01, 40.47], [0.08, -5.07, 40.38], [2.05, -7.4, 39.71], [0.66, -3.23, 39.61], [-2.47, -4.78, 39.32], [-1.03, -7.85, 39.06], [1.91, -3.62, 38.2], [0.99, -6.1, 37.59], [-2.23, -7.52, 37.59], [-1.63, -5.67, 36.99], [-2.57, -8.73, 36.13], [-4.5, -5.94, 35.87], [-1.36, -4.4, 35.56], [1.58, -7.68, 35.47], [0.55, -4.82, 34.89], [2.18, -5.85, 34.68], [-1.0, -7.39, 34.47], [-2.53, -5.15, 34.08], [3.43, -6.16, 33.24], [-0.51, -3.48, 32.78], [-3.72, -4.89, 32.56], [-0.29, -8.08, 32.08], [-3.76, -6.01, 30.99], [-2.77, -8.5, 30.76], [0.69, -6.62, 31.5], [0.53, -4.88, 30.85], [2.21, -7.38, 30.51], [0.75, -3.01, 29.88], [0.1, -10.16, 48.93], [-3.64, -2.71, 48.4], [5.02, -8.75, 48.02], [3.9, -11.25, 47.37], [0.79, -12.81, 47.47], [1.38, -10.78, 46.86], [-5.59, -3.51, 45.93], [-1.48, -11.21, 45.65], [1.62, -9.59, 45.37], [-1.44, -2.44, 45.26], [3.53, -10.05, 44.67], [-0.84, -0.62, 44.53], [2.06, -12.62, 44.24], [0.5, -10.46, 43.94], [0.4, -1.01, 43.11], [2.5, -8.72, 42.5], [-0.72, -10.13, 42.5], [-3.14, -3.06, 41.9], [-1.06, -11.35, 41.04], [0.02, -13.78, 40.78], [-2.87, -1.78, 40.47], [3.09, -10.3, 40.38], [-0.97, -2.17, 39.71], [3.67, -8.45, 39.61], [0.55, -10.0, 39.32], [-4.05, -2.63, 39.06], [4.92, -8.85, 38.2], [4.01, -11.33, 37.59], [0.79, -12.74, 37.59], [1.38, -10.9, 36.99], [-5.58, -3.51, 36.13], [-1.49, -11.17, 35.87], [1.66, -9.62, 35.56], [-1.43, -2.46, 35.47], [3.58, -10.04, 34.9], [-0.83, -0.62, 34.68], [2.03, -12.64, 34.42], [0.48, -10.4, 34.11], [0.48, -0.99, 33.31], [2.58, -8.73, 32.79], [-0.69, -10.07, 32.6], [-3.39, -2.9, 31.97], [-0.85, -11.2, 31.06], [0.2, -13.7, 30.76], [-2.49, -1.49, 31.14], [3.56, -10.12, 30.94], [-0.77, -2.1, 30.62], [3.75, -8.36, 29.88]], "largest_force_eV_per_A": 0.03}, "notes_on_the_results": {"warnings": ["RbHoS₂'s bare levels, and so the dipole, are those of its partly filled plane, and may be far from a real surface's. So may the line-up, where the crystals hardly bond."]}, "run_times": ["structure search with the learned potential PET-MAD and D3 (168 atoms): 367 s on 16 vCPUs (Intel Xeon).", "r²SCAN+rVV10 potentials and edges of a bulk crystal in our DFT code, 2 runs (4 to 12 atoms): 5 to 10 s each on 16 vCPUs (AMD EPYC, Intel Xeon).", "HSE06 band edges of a bulk crystal in our DFT code (4 atoms): 28 s on 16 vCPUs (Intel Xeon).", "HSE06 band edges of a bulk crystal in our DFT code (12 atoms): 13 s on 16 vCPUs (AMD EPYC).", "r²SCAN+rVV10 relaxation of a slab in our DFT code, 7 runs (72 to 168 atoms): 93 to 415 s each on 16 vCPUs (Intel Xeon).", "r²SCAN+rVV10 single point of a slab in our DFT code, 7 runs (72 to 168 atoms): 98 to 356 s each on 16 vCPUs (Intel Xeon)."]}